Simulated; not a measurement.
{"property": "binding of a point defect to a dislocation", "host": "Ir", "host_structure": "fcc", "dislocation": "1/2⟨110⟩ 60° dislocation", "burgers_vector": "1/2⟨110⟩, 2.71 Å long", "line": "⟨110⟩", "glide_plane": "{111}", "defect": "Fe in place of Ir", "series": ["Substitutes for Ir, and its vacancy, at the 1/2⟨110⟩ 60° dislocation in Ir, by defect", "Fe in place of Ir at the dislocations of Ir, by dislocation", "Substitutional Fe at the 1/2⟨110⟩ 60° dislocation in fcc elements, by host"], "definition": "The defect's energy in the perfect crystal less that at its best place found at the core, each over the same cell without it, so that a positive value means attraction. The defect is defined by the atoms added and removed, and may take any shape.", "cell": "A periodic cell of 630 atoms, 8.1 Å long along the line, has two straight dislocations of opposite sign. Each lies 24 Å from the nearest other, and the cell was strained to cancel its mean normal stresses across the line, which leaves shear stresses of up to 2.5 GPa. Like dislocations repeat every 41 Å on a glide plane, which makes a split or spread core narrower than a lone one. One dislocation takes the defect.", "method": "Plane-wave PAW DFT in our DFT code, at 0 K, with no vibrations or spin–orbit coupling. Every run has a cutoff of 330 eV (the middle of its fade, and below the program's default for many elements), with our DFT code's larger frozen core for Ir, and Gaussian smearing of 0.25 eV. PBEsol relaxed the structures, at its own lattice. The values in r²SCAN and RPBE are single points on those, scaled to each one's own volume. Each supercell's energy follows our DFT code's search for lower electronic states, magnetic ones included. The reference is a perfect supercell of 243 atoms with the same length along the line. Forces are under 0.02 eV/Å, with the atoms over 11 Å across the line from the defect held, on a 1×1×2 k-mesh that is shifted by a quarter step. Half-shifted meshes of 1×2×7 and 3×3×8 in the two cells, run from the same moments with no new search, change PBEsol's binding by +0.02 eV, which is added to each method's value. They also decide between places within 0.08 eV.", "search": "At the core the learned potential PET-OMat made 42 relaxations, from unlike sites and from random leaps. DFT relaxed 5 structures: the lowest of those and some sites picked for their strain or bonding. The perfect crystal was searched likewise, with 1 in DFT.", "known_errors": "This kind of calculation narrowly missed its check against measurements. r²SCAN gave 9 of 13 bindings within a factor of 1.5 (median error 18%), while H in Al, N in Fe, O in Ta and Ag in Al were 36 to 70% too weak. Differences between like cases had 13 of 16 signs right, but a median error of 53%, where 50% was allowed. That covers only the hosts Al, Fe, Ni, Cu, Ag, Ta and W. In a test with embedded-atom potentials, this cell bound a vacancy 15% more strongly in Al and 26% more strongly in Cu than a cell over twice as wide. In 5 DFT repeats, a line at least half as long again changed the binding by 0.015 eV (3%) on average. In 11 random cases, a search twice as wide and from another seed changed none by over 0.03 eV (3%). On nine bindings in Al, Cu, Mo and W, eight of them in smaller cells, r²SCAN in VASP differed by 0.012 eV (2%) on average, and by at most 0.035 eV (9%). On 27 in Al, Nb and Ta it differed by 0.029 eV (4%) on average, and most for Fe, whose moments differed too: by 0.12 eV (14%) in Ta, and by 0.23 eV in Nb, where our DFT code found no binding. In 58 tests of r²SCAN, PBEsol and RPBE on small cells, these settings gave forces within 0.5% of those at 600 eV with the default cores.", "binding_energy_eV": {"PBEsol": 0.43, "r²SCAN": 0.41, "RPBE": 0.37}, "agreement": "All find attraction. They span 0.06 eV, or 15% of their mean size.", "by_place": {"about": "PBEsol's binding at each unlike place that it relaxed, on the relaxations' mesh, plus the finer meshes' change of the best place's binding. So the other rows can be 0.1 eV off.", "columns": ["x from the core's middle (Å)", "y", "the clean site's volume (% over the crystal's)", "nearest atoms", "binding (eV)"], "rows": [[-1.3, -1.0, -1.8, "12 Ir at 2.53–3.08 Å", 0.43], [-3.5, -1.0, -2.1, "11 Ir at 2.53–2.74 Å", 0.4], [-2.7, -3.2, -3.2, "12 Ir at 2.57–2.73 Å", 0.3], [-3.3, 1.3, 8.2, "12 Ir at 2.58–3.05 Å", 0.11], [0.3, -12.1, -0.2, "12 Ir at 2.67–2.70 Å", 0.05, "between the dislocations"]]}, "structures_in_PBEsol": {"about": "Of the main states. Atoms are given in Å from the guest, with z along the line, and at the core y normal to {111}. The crystal's nearest neighbours are 2.71 Å apart. A Löwdin charge depends on its basis, and suits only a comparison of the two places.", "clean_core": {"atoms_unlike_the_crystal's_by_common_neighbour_analysis_in_2.71_ang_of_line": {"hcp": 7, "other": 3}}, "at_the_core": {"ang_from_the_core's_middle": 1.6, "side": "the extra half-plane's (compressed)", "clean_site's_Voronoi_volume_percent_over_the_crystal's": -1.8, "nearest_atoms": "12 Ir at 2.53–3.08 Å", "ang_off_its_site": 0.01, "host_atoms_that_moved_over_0.3_bonds": 0, "Lowdin_charge_e": 0.44, "moment_added_to_the_cell_muB": 2.3, "guest's_Hirshfeld_moment_muB": 2.25, "atoms": ["Fe 0.00 0.00 0.00", "Ir -2.17 -0.02 -1.30", "Ir 2.20 0.03 1.28", "Ir -2.18 -0.02 1.36", "Ir 0.44 2.23 -1.20", "Ir 2.20 0.05 -1.37", "Ir 0.76 -2.21 1.23", "Ir -1.47 -2.24 -0.07", "Ir 0.00 -0.01 2.71", "Ir 0.00 -0.02 -2.72", "Ir 0.47 2.25 1.48", "Ir 0.77 -2.22 -1.46", "Ir -2.07 2.28 0.12", "Ir 2.93 2.29 0.17", "Ir 3.02 -2.20 -0.17", "Ir -1.48 -2.23 2.64", "Ir -1.48 -2.23 -2.77", "Ir -2.10 2.28 -2.59"]}, "in_the_perfect_crystal": {"nearest_atoms": "12 Ir at 2.68–2.69 Å", "ang_off_its_site": 0.0, "host_atoms_that_moved_over_0.3_bonds": 0, "Lowdin_charge_e": 0.45, "moment_added_to_the_cell_muB": 2.3, "guest's_Hirshfeld_moment_muB": 2.3, "atoms": ["Fe 0.00 0.00 0.00", "Ir -2.33 0.00 -1.34", "Ir 0.78 -2.19 -1.34", "Ir 2.33 0.00 1.34", "Ir 0.00 0.00 -2.69", "Ir -0.78 2.19 1.34", "Ir 0.78 -2.19 1.34", "Ir -1.55 -2.19 0.00", "Ir 2.33 0.00 -1.34", "Ir -0.78 2.19 -1.34", "Ir 0.00 0.00 2.69", "Ir -2.33 0.00 1.34", "Ir 1.55 2.19 0.00", "Ir -1.56 -2.20 -2.70", "Ir 3.12 -2.21 0.00", "Ir 1.56 2.21 2.71", "Ir -3.12 2.21 0.00", "Ir -1.56 -2.20 2.71", "Ir 1.56 2.20 -2.71"]}}, "run_times": ["PBEsol relaxation of the host alone in the dipole's cell, with a search for lower electronic states, in our DFT code (630 atoms): 256 s on one H200.", "a search of a defect's sites and shapes, with the learned potential PET-OMat, 2 runs (243 to 630 atoms): 89 to 104 s each on 16 vCPUs (AMD EPYC).", "PBEsol relaxation of the defect in the dipole's cell, with a search for lower electronic states, in our DFT code, 4 runs (630 atoms): 178 to 192 s each on one H100.", "PBEsol relaxation of the defect in the dipole's cell, with a search for lower electronic states, in our DFT code (630 atoms): 200 s on one H200.", "PBEsol single point of the host alone in the dipole's cell, on a finer mesh, in our DFT code (630 atoms): 186 s on one H100.", "PBEsol single point of the defect in the dipole's cell, on a finer mesh, in our DFT code, which lacked memory, which ended unfinished, 2 runs: 3 s each on 32 vCPUs (AMD EPYC).", "PBEsol single point of the host alone in the dipole's cell, on a finer mesh, in our DFT code (630 atoms): 92 s on one H200.", "PBEsol single point of the defect in the dipole's cell, on a finer mesh, in our DFT code, 2 runs (630 atoms): 155 to 166 s each on one H100.", "r²SCAN single point of the defect in the dipole's cell, with a search for lower electronic states, in our DFT code (630 atoms): 151 s on one H100.", "r²SCAN single point of the host alone in the dipole's cell, with a search for lower electronic states, in our DFT code (630 atoms): 294 s on one H200.", "RPBE single point of the defect in the dipole's cell, with a search for lower electronic states, in our DFT code (630 atoms): 120 s on one H100.", "RPBE single point of the host alone in the dipole's cell, with a search for lower electronic states, in our DFT code (630 atoms): 198 s on one H200.", "PBEsol relaxation of the host alone in the perfect supercell, with a search for lower electronic states, in our DFT code (243 atoms): 751 s on 16 vCPUs (AMD EPYC).", "PBEsol relaxation of the defect in the perfect supercell, with a search for lower electronic states, in our DFT code (243 atoms): 669 s on 16 vCPUs (AMD EPYC).", "PBEsol single point of the host alone in the perfect supercell, on a finer mesh, in our DFT code (243 atoms): 41 s on one H200.", "PBEsol single point of the defect in the perfect supercell, on a finer mesh, in our DFT code (243 atoms): 74 s on one H200.", "r²SCAN single point of the defect in the perfect supercell, with a search for lower electronic states, in our DFT code (243 atoms): 754 s on 16 vCPUs (AMD EPYC).", "r²SCAN single point of the host alone in the perfect supercell, with a search for lower electronic states, in our DFT code (243 atoms): 1,219 s on 16 vCPUs (AMD EPYC).", "RPBE single point of the defect in the perfect supercell, with a search for lower electronic states, in our DFT code (243 atoms): 538 s on 16 vCPUs (AMD EPYC).", "RPBE single point of the host alone in the perfect supercell, with a search for lower electronic states, in our DFT code (243 atoms): 890 s on 16 vCPUs (AMD EPYC)."]}